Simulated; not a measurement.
{"formula": "Sr11Ru4O24", "space_group": "I4_1/a", "property": "a calculation that gave no result", "of": {"calculation": "the dielectric response"}, "method": {"name": "the dielectric response, for the crystal as relaxed in r²SCAN", "program": "dft"}, "notes": ["Perturbation theory here doesn't take r²SCAN with spin. So this calculation moves atoms for the vibrations and the Born charges, and takes the electronic permittivity from HSE06, or failing that from PBEsol. It also repeats the whole in PBEsol, for comparison. But where the gap on the k-mesh is under 0.3 eV, it first relaxes the crystal again, with a U or in PBEsol, and in PBEsol perturbation theory gives everything.", "The remaining notes are on the crystal's structure and ground state.", "r²SCAN can choose the wrong magnetic order, or give one to a crystal that really has none."], "caution": "The crystal's structure or ground state is in some doubt; see the notes after the results.", "structure": {"origin_choice": 2, "cell": {"a": 11.669, "c": 15.93}, "sites": [["Sr", "4a", 0, 0.25, 0.125], ["Sr", "8e", 0, 0.25, 0.3616], ["Sr", "16f", 0.0252, 0.0378, 0.7183], ["Sr", "16f", 0.204, 0.0124, 0.1376], ["Ru", "8c", 0, 0, 0], ["Ru", "8d", 0, 0, 0.5], ["O", "16f", 0.0135, 0.4765, 0.1181], ["O", "16f", 0.0767, 0.4225, 0.5851], ["O", "16f", 0.096, 0.1271, 0.4766], ["O", "16f", 0.1047, 0.4377, 0.4213], ["O", "16f", 0.1142, 0.1132, 0.9975], ["O", "16f", 0.1212, 0.3827, 0.9812]], "relaxed_in": "r²SCAN", "starting_structure": "a guess, made by putting other elements into another crystal's structure, and relaxing or resizing it with learned potentials"}, "ground_state": {"method": "r²SCAN", "program": "dft", "energy_above_hull_meV_per_atom": 8, "magnetic_order": "antiferromagnetic", "kind_of_order_is_decided_in_this_method": false}, "notes_on_the_results": {"notes": ["It was stopped before it finished.", "The remaining notes are on the crystal's structure and ground state.", "The magnetic order is undecided, since the lowest states are too close to rank with confidence.", "Without a U, the gap in r²SCAN of a compound with moments on an open d shell can be several times too narrow.", "The ground state leaves out spin–orbit coupling, which is strong on Ru, and can change or remove the moments, and with them the order and any gap."]}, "run_times": {"this_calculation": ["PBEsol+U single point, 15 runs (78 atoms, spin-polarised): from 34 s (2×2×2 k-mesh) to 4.7 min (4×4×4 k-mesh) on 16 vCPUs, summing to 23 min.", "PBEsol+U search for the lowest filling of the orbitals, 2 runs (78 atoms, 4 k-points, spin-polarised, light settings): 6.5 to 9.6 min each on 16 vCPUs.", "PBEsol+U relaxation, 2 runs (78 atoms, 16 k-points, spin-polarised): 93 s (5 steps) and 2.8 min (7 steps) on 16 vCPUs (Intel Xeon).", "PBEsol+U single point with band energies, 2 runs (78 atoms, 48 k-points, spin-polarised): 3.9 min (bands at 46 k-points) and 8.9 min (bands at 121 k-points) on 16 vCPUs (Intel Xeon).", "PBEsol+U DFPT Γ-point phonons, permittivity and Born charges with their ground state, unfinished (78 atoms, 48 k-points, spin-polarised): 20 h on 16 vCPUs (Intel Xeon).", "Together these used 335 vCPU-hours."]}}